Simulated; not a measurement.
{"material": "P-62m CaAgP(10-10) on P2₁/c CaTiSiO₅(100)", "family": "junctions of semiconductors and insulators", "design": {"substrate": "CaTiSiO5", "film": "CaAgP", "fit": 1}, "method": "One abrupt interface between two stoichiometric slabs in vacuum, at 0 K, with the film strained to the substrate. Indices are on the axes of each space group's standard setting. Each crystal was relaxed beforehand in r²SCAN+rVV10 in VASP. The learned potential PET-MAD ranked its faces and endings, and with D3 chose the arrangement, and but for magnetic metals and some other magnets set the film's thinning and inner displacements and each slab's far face, which DFT holds as they are. r²SCAN+rVV10 in our DFT code (PAW, 480 eV, dipole correction) relaxed up to 6 Å on each side of the interface, and the same atoms of each slab alone, for up to three pairs of endings. The values are those of the pair with the highest work of separation less the cost of its two cuts, which is the potential's less what the bare slabs gain in DFT. Band edges are those of the unstrained bulk crystals in HSE06, plus any spin–orbit shift from r²SCAN in VASP, lined up by the atoms' potentials in each slab's middle, and followed to the interface along any field there.", "check_against_measurements": {"summary": "The valence offsets were compared with published measurements on 103 pairs, whatever face was measured, and the conduction offsets on 40, many of them derived from measured gaps. They were 0.91 and 0.93 eV off (root mean square). Half of the valence offsets were within 0.38 eV, but 19 missed by over 1 eV, and the worst by 3.9 eV. Sorted afterwards, those with a face that is said to be made neutral by a partly filled plane, or with a warning of a field, did no better than predicting no change, and those with a gap of over 6 eV were about 1.2 eV off. The work and the dipole are unchecked. About a fifth of the library was added after this comparison: most of its magnets, ordered alloys and semimetals, every crystal of over 24 atoms, and those with Pr, Nd or a noble gas.", "properties": {"valence offset": {"bar": "missed, with a mean error in a change of 0.92 eV, against a bar of 0.35 and 1.76 for predicting no change", "least_change_taken_as_resolved": "0.95 eV"}, "conduction offset": {"bar": "missed, with a mean error in a change of 0.70 eV, against a bar of 0.35 and 1.42 for predicting no change", "least_change_taken_as_resolved": "0.95 eV"}}}, "warnings": ["Only those faces of CaTiSiO₅ that have small cells were tried, so it may have one of lower energy.", "Nothing tests how far the two crystals would react in time, or whether this interface could be grown. Other faces, endings or oxygen contents can give very different values."], "caution": "Some of these results are doubtful; see the notes after them.", "substrate": {"formula": "CaTiSiO5", "space_group": "P2_1/c", "lattice_lengths_A": [6.542, 8.702, 7.012], "face": "(100)", "cells_in_the_ending": 1, "outer_planes_before_relaxing": "O₂, O₂ at 0.5 Å, Ca₂Ti₂Si₂O₂ at 1.1 Å, O₂ at 1.7 Å", "on_the_relaxed_bare_face": "each element's outermost atom lies at a depth of 0.0 Å for O, 0.7 Å for Ca, 1.0 Å for Si and 1.0 Å for Ti", "hse06_gap_eV": 4.74, "r2scan_rvv10_gap_without_spin_orbit_coupling_eV": 3.5, "spin_orbit_coupling_included": false, "bare_ionisation_energy_eV": 8.19, "bare_electron_affinity_eV": 3.46}, "film": {"formula": "CaAgP", "space_group": "P-62m", "lattice_lengths_A": [7.004, 7.004, 4.173], "face": "(10-10)", "cells_in_the_ending": 1, "outer_planes_before_relaxing": "CaAgP, Ag at 1.5 Å, P at 2.0 Å, Ca at 2.5 Å", "on_the_relaxed_bare_face": "each element's outermost atom lies at a depth of 0.0 Å for Ca, 0.1 Å for P and 0.2 Å for Ag", "note": "The lattice lengths are the unstrained crystal's, and the bare levels the strained film's.", "hse06_gap_eV": 0.14, "r2scan_rvv10_gap_without_spin_orbit_coupling_eV": 0.08, "spin_orbit_coupling_included": true, "bare_ionisation_energy_eV": 3.29, "bare_electron_affinity_eV": 3.15}, "fit": "2 cells of CaAgP(10-10) on 1 of CaTiSiO₅(100), with [1-210] along [001], in 61.0 Å² and 200 atoms; the film is strained by +4.3% and +0.1% in the plane and −1.4% along its normal", "values": {"valence_offset_eV": 4.31, "conduction_offset_eV": -0.29, "work_of_separation_J_per_m2": 0.96, "shortest_distance_across_A": 2.29, "interface_dipole_eV": -0.59, "alignment": "straddling (type I), with the lower conduction edge in CaAgP and the higher valence edge in CaAgP"}, "standard_errors": {"valence_offset_eV": 0.2, "conduction_offset_eV": 0.2, "interface_dipole_eV": 0.2}, "definitions": {"valence_offset_eV": "The film's valence edge less the substrate's.", "conduction_offset_eV": "The film's conduction edge less the substrate's.", "work_of_separation_J_per_m2": "The energy to part the interface into two relaxed slabs, with the film still strained.", "shortest_distance_across_A": "The shortest distance between an atom of the substrate and one of the film.", "interface_dipole_eV": "How far joining raises the film's levels against the substrate's, from where a common vacuum level puts them.", "standard_errors": "Rough allowances for tied endings, a field in a slab, charge in r²SCAN's bands or a semimetal's gap on the k-mesh. They aren't statistical, and leave out the method's own error."}, "search": ["the learned potential PET-MAD, with D3's dispersion, relaxed 96 placings of 6 pairs of endings, and has a work of separation of 1.13 J/m² for this one", "CaTiSiO₅ ends, before relaxing and in one cell of its face, in O₂, O₂ at 0.5 Å, Ca₂Ti₂Si₂O₂ at 1.1 Å, O₂ at 1.7 Å", "CaAgP ends, before relaxing and in one cell of its face, in CaAgP, Ag at 1.5 Å, P at 2.0 Å, Ca at 2.5 Å"], "other_endings": ["in the same DFT with CaTiSiO₅ ending in another arrangement of the same planes, which ranks 0.00 J/m² behind: valence offset +4.31 eV, conduction offset −0.28 eV, dipole −0.60 eV and work of separation 0.96 J/m², with a bare ionisation energy of 8.20 eV for CaTiSiO₅ and Ca–O nearest across (its joined cell's furthest atom, of O, moved 0.66 Å; less sure, for charge in r²SCAN's own bands)", "in the same DFT with CaTiSiO₅ ending in another arrangement of the same planes and CaAgP ending in Ag, P at 0.5 Å, Ca at 1.0 Å, Ca at 2.0 Å, which ranks 0.09 J/m² behind: valence offset +4.56 eV, conduction offset −0.03 eV, dipole +0.07 eV and work of separation 0.87 J/m², with a bare ionisation energy of 8.20 eV for CaTiSiO₅, a bare ionisation energy of 3.71 eV for CaAgP and Ag–O nearest across (its joined cell's furthest atom, of O, moved 0.70 Å; less sure, for a field in a slab and charge in r²SCAN's own bands)", "another pair of endings ties with the first, in this ranking or in the potential's alone, so its values could have come first"], "bonding": "shortest distance across 2.29 Å (Ca–O, the film's atom first); contacts within 1.17 times their covalent radii and 0.7 Å of both atoms' shortest: Ca–O 6.6 per nm² at 2.29–2.58 Å, P–Ti 1.6 per nm² at 2.47 Å, Ag–Ca 1.6 per nm² at 3.19 Å", "structure": {"cell_A": [[7.012, 0.0, 0.0], [0.0, 8.702, 0.0], [0.0, 0.0, 60.48]], "symbols": "O O O O O O Ca Ca Ti Ti Si Si O O O O O O O O Si Si Ti Ti Ca Ca O O O O O O O O O O O O Ca Ca Ti Ti Si Si O O O O O O O O Si Si Ca Ca Ti Ti O O O O O O O O O O O O Ca Ca Ti Ti Si Si O O O O O O O O Si Si Ca Ca Ti Ti O O O O O O O O O O O O Ca Ca Ti Ti Si Si O O O O O O O O Si Si Ca Ca Ti Ti O O O O O O Ag P Ca Ca P Ag Ca Ag P Ag P Ca Ca P Ag Ca Ag P Ag P Ca Ca P Ag Ca Ag P Ag P Ca Ca P Ag Ca Ag P Ag P Ca Ca P Ag Ca Ag P Ag P Ca Ca P Ag Ca Ag P Ag P Ca Ca P Ag Ca Ag P Ag P Ca Ca P Ag Ca Ag P", "substrate_atoms": 128, "positions_from_the_learned_potential_A": [[3.71, 2.79, 6.83], [0.2, 1.56, 6.83], [2.37, 8.45, 7.27], [5.87, 4.6, 7.26], [4.67, 7.09, 7.37], [1.17, 5.97, 7.37], [1.31, 3.52, 7.54], [4.82, 0.83, 7.54], [2.82, 6.72, 7.88], [6.33, 6.34, 7.88], [4.53, 3.77, 7.78], [1.03, 0.58, 7.78], [6.96, 8.19, 8.38], [3.45, 4.87, 8.38], [5.18, 2.78, 8.94], [1.67, 1.57, 8.94], [6.14, 5.95, 9.67], [2.63, 7.11, 9.67], [4.49, 0.31, 10.1], [0.98, 4.04, 10.1], [6.8, 4.91, 10.78], [3.29, 8.15, 10.79], [1.52, 2.19, 10.73], [5.03, 2.16, 10.73], [3.28, 5.02, 10.78], [6.79, 8.03, 10.78], [6.76, 1.56, 10.81], [3.25, 2.79, 10.81], [2.07, 0.33, 11.39], [5.58, 4.02, 11.39], [0.41, 5.95, 11.86], [3.92, 7.1, 11.86], [1.29, 2.75, 12.65], [4.8, 1.6, 12.65], [6.66, 8.37, 13.14], [3.15, 4.68, 13.14], [1.95, 7.15, 13.75], [5.46, 5.91, 13.75], [5.47, 3.65, 13.75], [1.97, 0.7, 13.75], [0.2, 6.53, 13.75], [3.71, 6.52, 13.75], [1.95, 3.76, 13.76], [5.46, 0.59, 13.76], [4.26, 8.37, 14.38], [0.75, 4.68, 14.38], [2.6, 2.75, 14.87], [6.11, 1.6, 14.87], [3.49, 5.95, 15.64], [6.99, 7.1, 15.64], [1.84, 0.33, 16.13], [5.34, 4.02, 16.13], [4.14, 4.95, 16.75], [0.64, 8.11, 16.75], [0.62, 5.05, 16.76], [4.13, 8.0, 16.76], [5.89, 2.17, 16.76], [2.38, 2.18, 16.76], [4.14, 1.56, 16.76], [0.63, 2.79, 16.76], [6.45, 0.33, 17.37], [2.94, 4.02, 17.37], [4.8, 5.95, 17.86], [1.3, 7.1, 17.86], [5.68, 2.75, 18.65], [2.17, 1.6, 18.65], [4.03, 8.37, 19.13], [0.53, 4.68, 19.13], [6.34, 7.15, 19.74], [2.84, 5.91, 19.74], [2.85, 3.65, 19.75], [6.36, 0.7, 19.75], [4.6, 6.53, 19.75], [1.09, 6.52, 19.75], [6.34, 3.76, 19.75], [2.83, 0.59, 19.75], [1.64, 8.37, 20.37], [5.14, 4.68, 20.37], [6.99, 2.75, 20.86], [3.49, 1.6, 20.86], [0.87, 5.95, 21.64], [4.37, 7.1, 21.64], [6.23, 0.33, 22.13], [2.72, 4.02, 22.13], [1.52, 4.95, 22.74], [5.03, 8.11, 22.74], [5.01, 5.05, 22.75], [1.51, 8.0, 22.75], [3.27, 2.17, 22.75], [6.77, 2.18, 22.75], [1.52, 1.56, 22.75], [5.02, 2.79, 22.75], [3.83, 0.33, 23.36], [0.32, 4.02, 23.36], [2.18, 5.95, 23.85], [5.69, 7.1, 23.85], [3.02, 2.72, 24.69], [6.59, 1.62, 24.69], [1.44, 8.41, 25.24], [4.89, 4.69, 25.06], [3.72, 7.11, 25.77], [0.24, 5.89, 25.74], [0.21, 3.63, 25.82], [3.79, 0.64, 25.63], [1.94, 6.53, 25.73], [5.46, 6.49, 25.71], [3.7, 3.78, 25.69], [0.2, 0.63, 25.82], [6.01, 8.33, 26.35], [2.53, 4.65, 26.42], [4.52, 2.78, 26.75], [0.62, 1.61, 27.05], [5.32, 5.81, 27.52], [1.73, 7.07, 27.7], [3.62, 0.42, 27.99], [0.12, 3.98, 28.38], [5.85, 4.94, 28.79], [2.54, 8.09, 28.71], [2.42, 5.05, 28.8], [6.3, 7.94, 28.61], [0.71, 2.14, 29.08], [4.22, 2.18, 28.45], [5.74, 1.55, 29.37], [2.51, 2.67, 28.89], [1.31, 0.31, 29.31], [4.63, 3.98, 29.34], [6.2, 6.05, 29.88], [3.37, 7.16, 29.72], [6.61, 5.07, 53.65], [4.17, 5.07, 53.45], [2.37, 2.9, 53.16], [5.62, 2.89, 51.93], [0.87, 5.07, 51.51], [3.45, 5.07, 50.96], [1.43, 2.89, 49.53], [6.08, 5.07, 49.5], [4.3, 2.89, 49.43], [3.47, 5.07, 48.02], [0.84, 5.06, 47.52], [5.8, 2.9, 47.04], [2.3, 2.9, 46.01], [4.35, 5.07, 45.53], [6.98, 5.07, 45.02], [4.94, 2.88, 43.54], [2.58, 5.07, 43.53], [0.83, 2.89, 43.53], [6.98, 5.07, 42.04], [4.34, 5.06, 41.54], [2.3, 2.9, 41.06], [5.8, 2.9, 40.03], [0.84, 5.07, 39.55], [3.47, 5.07, 39.04], [1.44, 2.88, 37.56], [6.09, 5.07, 37.55], [4.34, 2.89, 37.55], [3.48, 5.04, 36.09], [0.85, 5.02, 35.62], [5.79, 2.88, 35.09], [2.28, 2.85, 34.07], [4.3, 4.99, 33.52], [6.82, 5.01, 33.15], [5.06, 2.88, 31.44], [2.24, 5.15, 31.97], [0.92, 2.92, 31.53], [6.61, 0.72, 53.65], [4.17, 0.72, 53.45], [2.37, 7.25, 53.16], [5.62, 7.24, 51.93], [0.87, 0.72, 51.51], [3.45, 0.72, 50.96], [1.43, 7.24, 49.53], [6.08, 0.72, 49.5], [4.3, 7.24, 49.43], [3.47, 0.72, 48.02], [0.84, 0.71, 47.52], [5.8, 7.25, 47.04], [2.3, 7.25, 46.01], [4.35, 0.72, 45.53], [6.98, 0.72, 45.02], [4.94, 7.23, 43.54], [2.58, 0.72, 43.53], [0.83, 7.24, 43.53], [6.98, 0.72, 42.04], [4.34, 0.71, 41.54], [2.3, 7.25, 41.06], [5.8, 7.25, 40.03], [0.84, 0.72, 39.55], [3.47, 0.72, 39.04], [1.44, 7.23, 37.56], [6.09, 0.72, 37.55], [4.34, 7.24, 37.55], [3.49, 0.75, 36.08], [0.85, 0.75, 35.63], [5.89, 7.26, 34.96], [2.36, 7.27, 34.24], [4.34, 0.73, 33.45], [6.89, 0.8, 33.09], [4.86, 7.0, 31.46], [2.33, 0.66, 31.85], [0.69, 7.28, 32.12]], "relaxed_positions_A": [[3.71, 2.79, 6.83], [0.2, 1.56, 6.83], [2.37, 8.45, 7.27], [5.87, 4.6, 7.26], [4.67, 7.09, 7.37], [1.17, 5.97, 7.37], [1.31, 3.52, 7.54], [4.82, 0.83, 7.54], [2.82, 6.72, 7.88], [6.33, 6.34, 7.88], [4.53, 3.77, 7.78], [1.03, 0.58, 7.78], [6.96, 8.19, 8.38], [3.45, 4.87, 8.38], [5.18, 2.78, 8.94], [1.67, 1.57, 8.94], [6.14, 5.95, 9.67], [2.63, 7.11, 9.67], [4.49, 0.31, 10.1], [0.98, 4.04, 10.1], [6.8, 4.91, 10.78], [3.29, 8.15, 10.79], [1.52, 2.19, 10.73], [5.03, 2.16, 10.73], [3.28, 5.02, 10.78], [6.79, 8.03, 10.78], [6.76, 1.56, 10.81], [3.25, 2.79, 10.81], [2.07, 0.33, 11.39], [5.58, 4.02, 11.39], [0.41, 5.95, 11.86], [3.92, 7.1, 11.86], [1.29, 2.75, 12.65], [4.8, 1.6, 12.65], [6.66, 8.37, 13.14], [3.15, 4.68, 13.14], [1.95, 7.15, 13.75], [5.46, 5.91, 13.75], [5.47, 3.65, 13.75], [1.97, 0.7, 13.75], [0.2, 6.53, 13.75], [3.71, 6.52, 13.75], [1.95, 3.76, 13.76], [5.46, 0.59, 13.76], [4.26, 8.37, 14.38], [0.75, 4.68, 14.38], [2.6, 2.75, 14.87], [6.11, 1.6, 14.87], [3.49, 5.95, 15.64], [6.99, 7.1, 15.64], [1.84, 0.33, 16.13], [5.34, 4.02, 16.13], [4.14, 4.95, 16.75], [0.64, 8.11, 16.75], [0.62, 5.05, 16.76], [4.13, 8.0, 16.76], [5.89, 2.17, 16.76], [2.38, 2.18, 16.76], [4.14, 1.56, 16.76], [0.63, 2.79, 16.76], [6.45, 0.33, 17.37], [2.94, 4.02, 17.37], [4.8, 5.95, 17.86], [1.3, 7.1, 17.86], [5.68, 2.75, 18.65], [2.17, 1.6, 18.65], [4.03, 8.37, 19.13], [0.53, 4.68, 19.13], [6.34, 7.15, 19.74], [2.84, 5.91, 19.74], [2.85, 3.65, 19.75], [6.36, 0.7, 19.75], [4.6, 6.53, 19.75], [1.09, 6.52, 19.75], [6.34, 3.76, 19.75], [2.83, 0.59, 19.75], [1.64, 8.37, 20.37], [5.14, 4.68, 20.37], [6.99, 2.75, 20.86], [3.49, 1.6, 20.86], [0.87, 5.95, 21.64], [4.37, 7.1, 21.64], [6.23, 0.33, 22.13], [2.72, 4.02, 22.13], [1.52, 4.95, 22.74], [5.03, 8.11, 22.74], [5.01, 5.05, 22.75], [1.51, 8.0, 22.75], [3.27, 2.17, 22.75], [6.77, 2.18, 22.75], [1.52, 1.56, 22.75], [5.02, 2.79, 22.75], [3.83, 0.33, 23.36], [0.32, 4.02, 23.36], [2.18, 5.95, 23.85], [5.69, 7.1, 23.85], [3.04, 2.72, 24.66], [6.58, 1.6, 24.64], [1.43, 8.4, 25.2], [4.88, 4.7, 25.02], [3.71, 7.12, 25.75], [0.23, 5.88, 25.72], [0.17, 3.62, 25.88], [3.76, 0.65, 25.65], [1.94, 6.53, 25.76], [5.46, 6.5, 25.73], [3.71, 3.79, 25.68], [0.2, 0.62, 25.8], [6.0, 8.34, 26.33], [2.54, 4.65, 26.42], [4.53, 2.78, 26.73], [0.64, 1.6, 27.0], [5.3, 5.78, 27.49], [1.75, 7.09, 27.68], [3.62, 0.44, 27.99], [0.12, 3.99, 28.38], [5.86, 4.95, 28.79], [2.54, 8.11, 28.72], [2.42, 5.06, 28.82], [6.28, 8.0, 28.63], [0.71, 2.17, 29.18], [4.22, 2.22, 28.46], [5.75, 1.57, 29.37], [2.51, 2.7, 28.86], [1.31, 0.32, 29.33], [4.62, 4.0, 29.35], [6.19, 6.1, 29.84], [3.39, 7.17, 29.7], [6.6, 5.05, 53.72], [4.16, 5.05, 53.52], [2.36, 2.88, 53.23], [5.61, 2.88, 52.0], [0.86, 5.05, 51.58], [3.44, 5.05, 51.03], [1.42, 2.88, 49.6], [6.07, 5.05, 49.57], [4.29, 2.88, 49.5], [3.46, 5.05, 48.09], [0.83, 5.05, 47.59], [5.79, 2.88, 47.11], [2.28, 2.88, 46.08], [4.33, 5.05, 45.6], [6.97, 5.06, 45.09], [4.93, 2.86, 43.6], [2.57, 5.05, 43.6], [0.82, 2.88, 43.6], [6.96, 5.05, 42.11], [4.33, 5.05, 41.61], [2.29, 2.88, 41.13], [5.79, 2.88, 40.1], [0.83, 5.05, 39.62], [3.46, 5.06, 39.11], [1.42, 2.86, 37.62], [6.08, 5.05, 37.62], [4.32, 2.88, 37.62], [3.47, 5.01, 36.14], [0.82, 5.0, 35.67], [5.76, 2.86, 35.15], [2.27, 2.84, 34.1], [4.3, 4.97, 33.55], [6.82, 5.05, 33.23], [5.04, 2.87, 31.48], [2.23, 5.14, 32.0], [0.91, 2.91, 31.53], [6.6, 0.7, 53.72], [4.16, 0.7, 53.52], [2.36, 7.23, 53.23], [5.61, 7.23, 52.0], [0.86, 0.7, 51.58], [3.44, 0.7, 51.03], [1.42, 7.23, 49.6], [6.07, 0.7, 49.57], [4.29, 7.23, 49.5], [3.46, 0.7, 48.09], [0.83, 0.7, 47.59], [5.79, 7.23, 47.11], [2.28, 7.23, 46.08], [4.33, 0.7, 45.6], [6.97, 0.7, 45.09], [4.93, 7.21, 43.6], [2.57, 0.7, 43.6], [0.82, 7.23, 43.6], [6.96, 0.7, 42.11], [4.33, 0.7, 41.61], [2.29, 7.23, 41.13], [5.79, 7.23, 40.1], [0.83, 0.7, 39.62], [3.46, 0.7, 39.11], [1.42, 7.21, 37.62], [6.08, 0.7, 37.62], [4.32, 7.23, 37.62], [3.48, 0.74, 36.15], [0.82, 0.73, 35.67], [5.85, 7.25, 35.05], [2.35, 7.26, 34.27], [4.34, 0.72, 33.48], [6.87, 0.75, 33.15], [4.86, 7.0, 31.48], [2.33, 0.64, 31.89], [0.7, 7.25, 32.1]], "largest_force_eV_per_A": 0.027}, "notes_on_the_results": {"warnings": ["In the slab of CaAgP, the elements' potentials have shifted from the bulk's by amounts that differ by 0.26 eV, and their mean places its edges.", "In r²SCAN's narrower gaps the two crystals' bands overlap, so charge that passes between them may make the offsets too small."]}, "run_times": ["structure search with the learned potential PET-MAD and D3 (200 atoms): 951 s on 16 vCPUs (AMD EPYC).", "r²SCAN+rVV10 potentials and edges of a bulk crystal in our DFT code, 2 runs (9 to 32 atoms): 7 to 12 s each on 16 vCPUs (AMD EPYC).", "HSE06 band edges of a bulk crystal in our DFT code (32 atoms): 13 s on 60 vCPUs (AMD EPYC).", "HSE06 band edges of a bulk crystal in our DFT code (9 atoms): 9 s on 16 vCPUs (AMD EPYC).", "r²SCAN+rVV10 relaxation of a slab in our DFT code, 7 runs (72 to 200 atoms): 92 to 759 s each on 16 vCPUs (Intel Xeon).", "r²SCAN+rVV10 single point of a slab in our DFT code, 3 runs (200 atoms): 324 to 398 s each on 60 vCPUs (Intel Xeon).", "r²SCAN+rVV10 single point of a slab in our DFT code, 4 runs (72 to 128 atoms): 97 to 151 s each on 16 vCPUs (Intel Xeon)."]}